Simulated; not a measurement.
{"formula": "In(SO4)(OH)", "space_group": "C2/c", "property": "orbital make-up of the electronic states", "method": {"name": "r²SCAN, with Löwdin's projections of the states", "program": "our DFT code", "known_error": "In our tests on 61 crystals, our DFT code and VASP agreed within 0.05 eV on a centre and 1 point on a share nine times in ten, but another choice of orbitals often changes a share by 10 to 60% of itself, and typically moves a centre by 0.1 eV, or by 0.3 for an early metal's d and 0.7 for a metal's p."}, "notes": ["Our DFT code projects the states on free atoms' orbitals, made orthogonal by Löwdin's method, and our own script averages over energy, so counts and shares are approximate.", "A shell's centre is the mean energy of the middle 80% of its filled states, over all its element's atoms, and its marks are the means around their 10% and 90% points. Its count includes its share of the bonds, so a formally empty shell has one too.", "What a shell has below the lowest energy that is counted, as in the 2s bands of N, O and F, is left out, so its count can be short.", "Energies are from the valence-band top, and states are counted down to −12 eV, or −17 for In 5s. A shell may have gaps between its marks, so its centre is a mean and needn't be a level. Weight in a distant band can pull a mark far out, and the centre too.", "The shares of the highest filled and the lowest empty state are means over any states that are degenerate with them. Those within 0.3 eV can differ, since a flatter band nearby can outweigh that state.", "The rest of the states lies in shells that aren't named, such as most elements' outer s, or in no orbital, as between the atoms.", "These states are calculated without spin–orbit coupling, which would split In 5p.", "The remaining notes are on the crystal's structure and ground state.", "The gap in r²SCAN is typically 20 to 30% too narrow, by our tests."], "structure": {"cell": {"a": 7.757, "b": 7.36, "c": 7.725, "beta": 119.97}, "sites": [["In", "4c", 0.25, 0.25, 0], ["H", "4e", 0, 0.5141, 0.25], ["S", "4e", 0, 0.141, 0.25], ["O", "4e", 0, 0.6457, 0.25], ["O", "8f", 0.0921, 0.2626, 0.1672], ["O", "8f", 0.1532, 0.0272, 0.4107]], "relaxed_in": "r²SCAN", "starting_structure": "a guess, made by putting other elements into another crystal's structure, and relaxing or resizing it with learned potentials"}, "values": {"filled_shells": {"In 5s": {"electrons_per_atom": 0.5, "centre_eV": -6.34, "lower_mark_eV": -9.4, "upper_mark_eV": -2.6}, "In 5p": {"electrons_per_atom": 0.8, "centre_eV": -5.01, "lower_mark_eV": -8.8, "upper_mark_eV": -1.9}, "H 1s": {"electrons_per_atom": 0.3, "centre_eV": -5.23, "lower_mark_eV": -6.1, "upper_mark_eV": -4.0}, "S 3p": {"electrons_per_atom": 1.2, "centre_eV": -6.14, "lower_mark_eV": -7.3, "upper_mark_eV": -3.3}, "O 2p": {"electrons_per_atom": 4.9, "centre_eV": -2.72, "lower_mark_eV": -6.8, "upper_mark_eV": -0.4}}, "shares_within_0.3_eV_of_the_valence_band_top_percent": {"O 2p": 98, "the rest": 1}, "shares_within_0.3_eV_of_the_conduction_band_bottom_percent": {"In 5s": 56, "O 2p": 6, "H 1s": 4, "In 5p": 1, "S 3p": 1, "the rest": 32}, "shares_of_the_highest_filled_state_percent": {"O 2p": 98, "the rest": 2}, "shares_of_the_lowest_empty_state_percent": {"In 5s": 58, "H 1s": 4, "O 2p": 4, "S 3p": 1, "the rest": 33}}, "ground_state": {"method": "r²SCAN", "program": "our DFT code", "energy_above_hull_meV_per_atom": 0, "magnetic_order": "none"}, "run_times": {"this_property": ["Our DFT code, r²SCAN single point with density of states (16 atoms, 5×5×5 k-mesh, 11×11×11 k-mesh for the density of states): 54 s on 16 vCPUs (Intel Xeon)."]}}